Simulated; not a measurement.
{"formula": "CuNb3Se6", "space_group": "P6_3/mcm", "property": "plasma frequency and Fermi velocity", "method": {"name": "r²SCAN", "program": "The DFT code and BoltzTraP2 26.3.1", "known_error": "In our tests on 28 metals, its plasma frequencies missed the measured ones by 13% in the median and were mostly too high, most of all in the magnets Fe and FeSn, at 1.7 and 2.6 times the measured."}, "notes": ["BoltzTraP2 interpolated the bands from 312 irreducible k-points. The sums over the Fermi surface are at 300 K, without spin–orbit coupling. The plasma frequency is Drude's, unscreened. All electrons are taken to have one mean free path λ, which isn't calculated. Correlations that make electrons heavier are left out."], "structure": {"cell": {"a": 6.073, "c": 12.822}, "sites": [["Cu", "2b", 0, 0, 0], ["Nb", "2a", 0, 0, 0.25], ["Nb", "4c", "1/3", "2/3", 0.25], ["Se", "12k", 0.3376, 0, 0.1213]], "relaxed_in": "r²SCAN", "starting_structure": "a guess, made by putting other elements into another crystal's structure, and relaxing or resizing it with learned potentials"}, "values": {"plasma_frequency_eV": 2.46, "rms_fermi_velocity_1e5_m_per_s": 2.71, "resistivity_times_mean_free_path_1e-16_ohm_m2": 22.7, "lowest_plasma_frequency_eV": 1.26, "highest_plasma_frequency_eV": 2.88, "resistivity_times_mean_free_path_along_best_axis_1e-16_ohm_m2": 16.6, "resistivity_times_mean_free_path_along_worst_axis_1e-16_ohm_m2": 82.8}, "ground_state": {"method": "r²SCAN", "program": "dft", "energy_above_hull_meV_per_atom": 24, "magnetic_order": "none"}, "notes_on_the_results": {"notes": ["The plasma frequency is 2.88 eV in the ab plane and 1.26 along c, with a root mean square of 2.46. On their own k-mesh, these sums have 0.65 states per eV and atom at the Fermi level.", "The resistivity times λ is 16.6 × 10⁻¹⁶ Ω m² in the ab plane and 82.8 along c, with a harmonic mean of 22.7."]}, "run_times": {"this_property": ["r²SCAN single point with band energies, 7 runs (20 atoms, 147 k-points): from 17 s (bands at 30 k-points) to 98 s (bands at 320 k-points) on 16 vCPUs, summing to 5.4 min.", "BoltzTraP2, band interpolation and Boltzmann transport, 4 runs (20 atoms, 7 bands): from 2 s (30 irreducible k-points) to 3 s (312 irreducible k-points) on 4 vCPUs (AMD EPYC), summing to 10 s.", "Together these used 88 vCPU-minutes."]}}